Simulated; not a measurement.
{"series": "Ordered monolayers: R = 11-aminoundecyl; bare Rh(111); 4.60 molecules per nm²", "what_changes": "the head", "about": "These values are gathered from the members' own records, and the series may have further members that aren't given here. A pair of members is compared in the methods that have both. The methods disagree on it if two put it in opposite orders, each by more than any stated margin, and it's otherwise too close to tell if one is within that margin. Signs are counted likewise. A percentage is null where the mean size is within the margin. Agreement between methods doesn't show that they're right.", "quantities": [{"quantity": "the energy of the equation, per molecule, in eV", "methods_and_checks": ["Plane-wave PAW DFT in VASP 6.6.1, at 0 K with no vibrations. rev-vdW-DF2 relaxed the structures, and r²SCAN+rVV10, optB88-vdW and BEEF-vdW are single points on those. These calculations missed our marks against measured monolayers, as their changes of work function are off by 69 to 87%, mostly too negative, and their energies are unchecked. A second, harder search of 55 random layers found a packing over 0.1 eV lower for 3 of them, by up to 0.3 eV (16%). It moved their changes of work function, which depend strongly on the packing, by about 0.14 eV (12%) on average, and by up to 1.6 eV."], "members": [{"member": "R–COOH → RCOO* + ½ H₂", "rev-vdW-DF2": -1.79, "r²SCAN+rVV10": -2.01, "optB88-vdW": -2.28, "BEEF-vdW": -1.25}, {"member": "R–PO(OH)₂ → RPO₃H* + ½ H₂", "rev-vdW-DF2": -2.42, "r²SCAN+rVV10": -2.7, "optB88-vdW": -2.95, "BEEF-vdW": -1.78}, {"member": "R–SH → RS* + ½ H₂", "rev-vdW-DF2": -2.85, "r²SCAN+rVV10": -3.11, "optB88-vdW": -3.17, "BEEF-vdW": -2.14}], "agreement": {"margin": 0.1, "all methods": {"on_each_member's_sign": {"agree": 3, "disagree": 0}, "on_each_pair's_order": {"agree": 3, "disagree": 0}}, "r²SCAN+rVV10 against rev-vdW-DF2": {"on_each_member's_sign": {"agree": 3, "disagree": 0}, "on_each_pair's_order": {"agree": 3, "disagree": 0}, "mean_difference": -0.253, "mean_absolute_difference_as_percent_of_the_mean_size": 10.8, "mean_absolute_difference_in_changes_between_members_as_percent_of_their_mean_size": 5.7}, "optB88-vdW against rev-vdW-DF2": {"on_each_member's_sign": {"agree": 3, "disagree": 0}, "on_each_pair's_order": {"agree": 3, "disagree": 0}, "mean_difference": -0.447, "mean_absolute_difference_as_percent_of_the_mean_size": 19.0, "mean_absolute_difference_in_changes_between_members_as_percent_of_their_mean_size": 19.8}, "BEEF-vdW against rev-vdW-DF2": {"on_each_member's_sign": {"agree": 3, "disagree": 0}, "on_each_pair's_order": {"agree": 3, "disagree": 0}, "mean_difference": 0.63, "mean_absolute_difference_as_percent_of_the_mean_size": 26.8, "mean_absolute_difference_in_changes_between_members_as_percent_of_their_mean_size": 16.0}}}, {"quantity": "the change of work function, in eV", "methods_and_checks": ["Plane-wave PAW DFT in VASP 6.6.1, at 0 K with no vibrations. rev-vdW-DF2 relaxed the structures, and r²SCAN+rVV10, optB88-vdW and BEEF-vdW are single points on those. These calculations missed our marks against measured monolayers, as their changes of work function are off by 69 to 87%, mostly too negative, and their energies are unchecked. A second, harder search of 55 random layers found a packing over 0.1 eV lower for 3 of them, by up to 0.3 eV (16%). It moved their changes of work function, which depend strongly on the packing, by about 0.14 eV (12%) on average, and by up to 1.6 eV."], "members": [{"member": "R–COOH → RCOO* + ½ H₂", "rev-vdW-DF2": -2.32, "r²SCAN+rVV10": -2.27, "optB88-vdW": -2.26, "BEEF-vdW": -2.07}, {"member": "R–PO(OH)₂ → RPO₃H* + ½ H₂", "rev-vdW-DF2": -1.63, "r²SCAN+rVV10": -1.56, "optB88-vdW": -1.58, "BEEF-vdW": -1.4}, {"member": "R–SH → RS* + ½ H₂", "rev-vdW-DF2": -2.46, "r²SCAN+rVV10": -2.42, "optB88-vdW": -2.42, "BEEF-vdW": -2.25}], "agreement": {"margin": 0.3, "all methods": {"on_each_member's_sign": {"agree": 3, "disagree": 0}, "on_each_pair's_order": {"agree": 2, "disagree": 0, "too_close_to_tell": 1}}, "r²SCAN+rVV10 against rev-vdW-DF2": {"on_each_member's_sign": {"agree": 3, "disagree": 0}, "on_each_pair's_order": {"agree": 2, "disagree": 0, "too_close_to_tell": 1}, "mean_difference": 0.0533, "mean_absolute_difference_as_percent_of_the_mean_size": 2.5, "mean_absolute_difference_in_changes_between_members_as_percent_of_their_mean_size": 3.6}, "optB88-vdW against rev-vdW-DF2": {"on_each_member's_sign": {"agree": 3, "disagree": 0}, "on_each_pair's_order": {"agree": 2, "disagree": 0, "too_close_to_tell": 1}, "mean_difference": 0.05, "mean_absolute_difference_as_percent_of_the_mean_size": 2.3, "mean_absolute_difference_in_changes_between_members_as_percent_of_their_mean_size": 2.4}, "BEEF-vdW against rev-vdW-DF2": {"on_each_member's_sign": {"agree": 3, "disagree": 0}, "on_each_pair's_order": {"agree": 2, "disagree": 0, "too_close_to_tell": 1}, "mean_difference": 0.23, "mean_absolute_difference_as_percent_of_the_mean_size": 10.8, "mean_absolute_difference_in_changes_between_members_as_percent_of_their_mean_size": 4.8}}}]}